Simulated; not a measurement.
{"series": "The cleavage of fcc Cu, with Mg on Cu sites, 1 in 4 cells", "what_changes": "the plane", "about": "These values are gathered from the members' own records, and the series may have further members that aren't given here. A pair of members is compared in the methods that have both. The methods disagree on it if two put it in opposite orders, each by more than any stated margin, and it's otherwise too close to tell if one is within that margin. Signs are counted likewise. A percentage is null where the mean size is within the margin. Agreement between methods doesn't show that they're right.", "quantities": [{"quantity": "the change in the relaxed work of separation, in eV for each guest", "methods_and_checks": ["The work of separation is the energy to part the crystal at a cut, per unit area, and so is the sum of the two new faces' energies. The rigid one moves the two sides apart with no atom relaxed, and the traction is its slope with the opening. The relaxed work's change for each guest is the guest's energy on the new face less that in the crystal, which is the segregation energy in Rice and Wang's theory of embrittlement. A negative one weakens the crystal. The number of guests is fixed, as in a fast fracture, and every cell is neutral. r²SCAN relaxed a member in VASP 6.6.1 (a patched build), and any other functional is a single point on its structures, strained to its own lattice but for HSE06 and r²SCAN+rVV10. On the cases calculated so far, the main method missed its check against published measurements, most of them taken from abstracts or at second hand: against solutes' measured enthalpies of segregation to elements' surfaces, the sign was right in 63 of 69. The size was off by 85% (0.33 eV) at the median of 30, and typically 1.7 times the measured one, and the order was right in 87% of the pairs whose measurements differ by over 30%."], "members": [{"member": "(1 1 1)", "r2SCAN": -0.66, "PBEsol": -0.7, "RPBE": -0.39, "r2SCAN+rVV10": -0.75}, {"member": "(1 0 0)", "r2SCAN": -0.71, "PBEsol": -0.76, "RPBE": -0.43, "r2SCAN+rVV10": -0.82}], "agreement": {"margin": 0.03, "all methods": {"on_each_member's_sign": {"agree": 2, "disagree": 0}, "on_each_pair's_order": {"agree": 1, "disagree": 0}}, "PBEsol against r2SCAN": {"on_each_member's_sign": {"agree": 2, "disagree": 0}, "on_each_pair's_order": {"agree": 1, "disagree": 0}, "mean_difference": -0.045, "mean_absolute_difference_as_percent_of_the_mean_size": 6.6, "mean_absolute_difference_in_changes_between_members_as_percent_of_their_mean_size": 20.0}, "RPBE against r2SCAN": {"on_each_member's_sign": {"agree": 2, "disagree": 0}, "on_each_pair's_order": {"agree": 1, "disagree": 0}, "mean_difference": 0.275, "mean_absolute_difference_as_percent_of_the_mean_size": 40.1, "mean_absolute_difference_in_changes_between_members_as_percent_of_their_mean_size": 20.0}, "r2SCAN+rVV10 against r2SCAN": {"on_each_member's_sign": {"agree": 2, "disagree": 0}, "on_each_pair's_order": {"agree": 1, "disagree": 0}, "mean_difference": -0.1, "mean_absolute_difference_as_percent_of_the_mean_size": 14.6, "mean_absolute_difference_in_changes_between_members_as_percent_of_their_mean_size": 40.0}}}, {"quantity": "the change in the peak of the rigid traction, in per cent", "methods_and_checks": ["The work of separation is the energy to part the crystal at a cut, per unit area, and so is the sum of the two new faces' energies. The rigid one moves the two sides apart with no atom relaxed, and the traction is its slope with the opening. The relaxed work's change for each guest is the guest's energy on the new face less that in the crystal, which is the segregation energy in Rice and Wang's theory of embrittlement. A negative one weakens the crystal. The number of guests is fixed, as in a fast fracture, and every cell is neutral. r²SCAN relaxed a member in VASP 6.6.1 (a patched build), and any other functional is a single point on its structures, strained to its own lattice but for HSE06 and r²SCAN+rVV10. On the cases calculated so far, the main method missed its check against published measurements, most of them taken from abstracts or at second hand: against solutes' measured enthalpies of segregation to elements' surfaces, the sign was right in 63 of 69. The size was off by 85% (0.33 eV) at the median of 30, and typically 1.7 times the measured one, and the order was right in 87% of the pairs whose measurements differ by over 30%."], "members": [{"member": "(1 1 1)", "r2SCAN": -8.3, "PBEsol": -9.4, "RPBE": -7.8, "r2SCAN+rVV10": -8.4}, {"member": "(1 0 0)", "r2SCAN": -9.7, "PBEsol": -11.2, "RPBE": -9.3, "r2SCAN+rVV10": -10.0}], "agreement": {"margin": 1.0, "all methods": {"on_each_member's_sign": {"agree": 2, "disagree": 0}, "on_each_pair's_order": {"agree": 1, "disagree": 0}}, "PBEsol against r2SCAN": {"on_each_member's_sign": {"agree": 2, "disagree": 0}, "on_each_pair's_order": {"agree": 1, "disagree": 0}, "mean_difference": -1.3, "mean_absolute_difference_as_percent_of_the_mean_size": 14.4, "mean_absolute_difference_in_changes_between_members_as_percent_of_their_mean_size": 28.6}, "RPBE against r2SCAN": {"on_each_member's_sign": {"agree": 2, "disagree": 0}, "on_each_pair's_order": {"agree": 1, "disagree": 0}, "mean_difference": 0.45, "mean_absolute_difference_as_percent_of_the_mean_size": 5.0, "mean_absolute_difference_in_changes_between_members_as_percent_of_their_mean_size": 7.1}, "r2SCAN+rVV10 against r2SCAN": {"on_each_member's_sign": {"agree": 2, "disagree": 0}, "on_each_pair's_order": {"agree": 1, "disagree": 0}, "mean_difference": -0.2, "mean_absolute_difference_as_percent_of_the_mean_size": 2.2, "mean_absolute_difference_in_changes_between_members_as_percent_of_their_mean_size": 14.3}}}]}